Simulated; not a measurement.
{"formula": "FrCa2Ta3O10", "space_group": "P4/mmm", "property": "band gap", "method": {"name": "HSE06, without phonons or spin–orbit coupling, but for the values that name the coupling", "program": "dft", "known_error": "In our tests on 25 oxides of early transition metals to which it gave 2 to 4 eV, HSE06 missed the measured gap, mostly an edge of absorption, by 0.4 eV on average, and was usually too wide."}, "notes": ["The change that spin–orbit coupling makes to the gap is from HSE06 made self-consistent with it.", "The remaining notes are on the crystal's structure and ground state.", "Nearly all the compounds of Fr from which the hull is built are copies of like elements' compounds, so a missing competing phase is likelier than usual."], "values": {"band_gap_eV": 3.64, "gap_type": "indirect", "valence_top_at": "A", "conduction_bottom_at": "Z", "least_direct_gap_eV": 4.11, "least_direct_gap_at": "Γ", "band_gap_with_spin_orbit_eV": 3.62, "least_direct_gap_with_spin_orbit_eV": 4.03}, "structure": {"cell": {"a": 3.917, "c": 15.427}, "sites": [["Fr", "1a", 0, 0, 0], ["Ca", "2g", 0, 0, 0.3532], ["Ta", "1d", 0.5, 0.5, 0.5], ["Ta", "2h", 0.5, 0.5, 0.226], ["O", "2e", 0, 0.5, 0.5], ["O", "2h", 0.5, 0.5, 0.1107], ["O", "2h", 0.5, 0.5, 0.3737], ["O", "4i", 0, 0.5, 0.2531]], "relaxed_in": "r²SCAN", "starting_structure": "a guess, made by putting other elements into another crystal's structure, with its cell estimated from like compounds, by learned potentials and a fit to DFT's volumes"}, "ground_state": {"method": "r²SCAN", "program": "dft", "energy_above_hull_meV_per_atom": 31, "band_gap_eV": 2.69, "band_gap_with_spin_orbit_eV": 2.67, "magnetic_order": "none"}, "run_times": {"this_property": ["HSE06 single point with band energies, 2 runs (16 atoms): 12 s (18 k-points, bands at 1 k-point) and 15 s (36 k-points, bands at 4 k-points) on 16 vCPUs (Intel Xeon).", "HSE06+SOC single point with band energies (16 atoms, 18 k-points, bands at 1 k-point): 2.8 min on 32 vCPUs (Intel Xeon).", "Together these used 96 vCPU-minutes."]}}